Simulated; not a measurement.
{"formula": "Sr6TiO8", "space_group": "Fm-3m", "property": "Bader charges", "method": {"name": "r²SCAN, with Bader's analysis of the density", "program": "our DFT code", "known_error": "In our tests on over 100 crystals, our DFT code's and VASP's mean charges of an element differed by 0.01 e in the median, and by about 0.3 e at most, in perchlorates, where our DFT code's match a calculation with all the electrons."}, "notes": ["Sites are numbered by element in the order of the structure's list, and are given only where an element's atoms differ by 0.05 e or more.", "A Bader charge is not an oxidation state: in a salt it's usually smaller, and in an alloy it also counts how the atoms share the space.", "Our own script averages the atoms' charges, and gives any maximum of the density on a bond between two like atoms of a non-metal or metalloid to those atoms.", "The remaining notes are on the crystal's structure and ground state.", "In a wide-gap oxide of Ti, V, Nb, Ta, Mo or W, the gap in r²SCAN is typically 0 to 15% below the measured edge of absorption, by our tests."], "values": {"mean_charges_e": {"Sr": 1.55, "Ti": 2.3, "O": -1.45}, "charges_of_unlike_sites_e": {"O1": -1.51, "O2": -1.43}, "mean_basin_volumes_Å3": {"Sr": 17.3, "Ti": 7.3, "O": 17.1}}, "structure": {"cell": {"a": 10.024}, "sites": [["Sr", "24d", 0, 0.25, 0.25], ["Ti", "4a", 0, 0, 0], ["O", "8c", 0.25, 0.25, 0.25], ["O", "24e", 0.203, 0, 0]], "relaxed_in": "r²SCAN", "starting_structure": "a guess, made by putting other elements into a structure that a learned potential had relaxed, and scaling its cell"}, "ground_state": {"method": "r²SCAN", "program": "our DFT code", "energy_above_hull_meV_per_atom": 74, "magnetic_order": "none"}, "run_times": {"this_property": ["Our DFT code, r²SCAN single point with Bader charges (15 atoms, 6×6×6 k-mesh): 14 s on 4 vCPUs (AMD EPYC)."]}}